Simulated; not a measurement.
{"solid": "ScZn12", "about": "A crystal that was tested as a rival to conductors in their atomic layer deposition. It may be unstable, or no solid at these temperatures. It was relaxed from a database's structure, with no shaking. No other forms were searched, so this needn't be the lowest or the usual one.", "method": "Plane-wave PAW DFT, with no Hubbard U or spin–orbit coupling. rev-vdW-DF2 made the structures, and the other functionals are single points on those. Each energy had a search for lower electronic states, and is extrapolated to no smearing. optB88-vdW is close kin to rev-vdW-DF2, so their agreement shows little, and RPBE has no dispersion, which leaves layered and molecular crystals strained or unbound. Every functional's thermal terms come from rev-vdW-DF2's harmonic phonons (by phonopy), at a fixed volume, with no electronic, magnetic or configurational entropy. Melting, sublimation and other changes of phase are ignored.", "lab_check": "This sort of solid hasn't been checked against measurements here.", "formation_in_eV_an_atom": {"from": "solid Sc and solid Zn", "static_energy": {"rev-vdW-DF2": -0.134, "r²SCAN+rVV10": -0.169, "optB88-vdW": -0.127, "RPBE": -0.123}, "agreement_on_that": "The methods agree on the sign, and range over 0.05 eV an atom, or 33% of their mean.", "enthalpy_at_298_K": {"rev-vdW-DF2": -0.134, "r²SCAN+rVV10": -0.169, "optB88-vdW": -0.127, "RPBE": -0.123}, "free_energy_at_200_°C": {"rev-vdW-DF2": -0.124, "r²SCAN+rVV10": -0.159, "optB88-vdW": -0.117, "RPBE": -0.113}, "free_energy_at_300_°C": {"rev-vdW-DF2": -0.122, "r²SCAN+rVV10": -0.157, "optB88-vdW": -0.115, "RPBE": -0.111}, "free_energy_at_400_°C": {"rev-vdW-DF2": -0.12, "r²SCAN+rVV10": -0.155, "optB88-vdW": -0.113, "RPBE": -0.109}}, "in_rev-vdW-DF2": {"space_group": "I4/mmm (139)", "volume_in_Å³_an_atom": 15.1, "shortest_distances_in_Å": {"Sc–Zn": 3.068, "Zn–Zn": 2.556}, "structure": {"cell": {"a_Å": 6.692, "b_Å": 6.692, "c_Å": 6.692, "alpha": 98.486, "beta": 98.486, "gamma": 134.82}, "fractional_positions": "Sc 0.0000 0.0000 0.0000; Zn 0.0000 0.5000 0.0000; Zn 0.0000 0.0000 0.5000; Zn 0.5000 0.5000 0.5000; Zn 0.5000 0.0000 0.0000; Zn 0.0000 0.6489 0.6489; Zn 0.3511 0.0000 0.3511; Zn 0.6489 0.0000 0.6489; Zn 0.0000 0.3511 0.3511; Zn 0.5000 0.7126 0.2126; Zn 0.2874 0.5000 0.7874; Zn 0.7126 0.5000 0.2126; Zn 0.5000 0.2874 0.7874"}, "phonons": {"atoms_in_the_supercell": 39, "highest_in_cm⁻¹_with_no_LO–TO_splitting": 281, "zero_point_energy_in_eV_an_atom": 0.024, "entropy_at_298_K_in_J/K_a_mole_of_formula_units": 523.1}}, "doubts": ["Some of these results are doubtful; see the notes after them."], "notes_on_the_results": {"doubts": ["r²SCAN+rVV10's value counts from a magnetic state of Sc, which has no moment in rev-vdW-DF2."]}, "run_times": ["rev-vdW-DF2 relaxation of a crystal (13 atoms): 8 s on 16 vCPUs (AMD EPYC).", "rev-vdW-DF2 single point, with a search for lower electronic states (13 atoms): 20 s on 16 vCPUs (AMD EPYC).", "r²SCAN+rVV10 single point, with a search for lower electronic states (13 atoms): 20 s on 16 vCPUs (AMD EPYC).", "optB88-vdW single point, with a search for lower electronic states (13 atoms): 23 s on 16 vCPUs (AMD EPYC).", "RPBE single point, with a search for lower electronic states (13 atoms): 11 s on 16 vCPUs (AMD EPYC).", "rev-vdW-DF2 forces for phonopy's finite displacements, in the DFT code (39 atoms): 63 s on 16 vCPUs (AMD EPYC)."]}